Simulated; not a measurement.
{"material": "Pm-3m AuZn(110) on P-4m2 InGaP₂(112) [zincblende (110)]", "family": "metals on semiconductors and insulators", "design": {"substrate": "InGaP2", "film": "AuZn", "fit": 1}, "method": "One abrupt interface between two stoichiometric slabs in vacuum, at 0 K, with the film strained to the substrate. Indices are on the axes of each space group's standard setting. Each crystal was relaxed beforehand in r²SCAN+rVV10 in VASP. The learned potential PET-MAD ranked its faces and endings, and with D3 chose the arrangement, and but for magnetic metals and some other magnets set the film's thinning and inner displacements and each slab's far face, which DFT holds as they are. r²SCAN+rVV10 in our DFT code (PAW, 480 eV, dipole correction) relaxed up to 6 Å on each side of the interface, and the same atoms of each slab alone, for up to three pairs of endings. The values are those of the pair with the highest work of separation less the cost of its two cuts, which is the potential's less what the bare slabs gain in DFT. Band edges are those of the unstrained bulk crystals in HSE06, plus any spin–orbit shift from r²SCAN in VASP, lined up by the atoms' potentials in each slab's middle, and followed to the interface along any field there.", "check_against_measurements": {"summary": "The barriers were compared with published measurements on 249 pairs, whatever face was measured and with a pair's two barriers related by its measured gap, and were 0.45 eV off for electrons and 0.53 for holes (root mean square), with the largest misses on wide gaps. Their differences between two substrates under one metal beat predicting none, though for electrons only narrowly without the gaps of over 5 eV, but those between two metals on one substrate didn't: they were 0.44 eV off against 0.38, though 70% of those measured at 0.2 eV or more had the right sign. The works were compared with those of 62 pairs, mostly from liquid drops on ceramics or glass and then raised by 28% (the median by which the solid metals' calculated surface energies exceed their liquids' measured surface tensions), and were 0.76 J/m² too high on average, most of all on nitrides, SiC and diamond, and their differences were worse than predicting none (1.04 against 0.54 J/m²). The dipole is unchecked. Where two metals' barriers were calculated to differ by 0.65 eV or more, the measured difference was typically a third of that, so a ranking of metals is the calculation's, and may not hold in real contacts. The 25 electron barriers that were calculated at 0.6 eV or less, with 1.5 eV or more for holes, were 0.5 eV too low on average. About a fifth of the library was added after this comparison: most of its magnets, ordered alloys and semimetals, every crystal of over 24 atoms, and those with Pr, Nd or a noble gas. Eleven electron barriers with those metals, seven of them Cr's, were then 0.77 eV off, or 0.43 without Cr on BN, which was 2.2 eV too low. Three more were stopped unfinished.", "properties": {"electron barrier": {"bar": "missed, with an error in a change of substrate of 0.63 eV, against a bar of 0.40 and 1.31 for predicting no change", "least_change_taken_as_resolved": "0.65 eV"}, "hole barrier": {"bar": "missed, with an error in a change of substrate of 0.80 eV, against a bar of 0.40 and 1.71 for predicting no change", "least_change_taken_as_resolved": "0.8 eV"}}, "failed": {"a barrier's change between two metals on one substrate": "an error of 0.44 eV, against a bar of 0.40 and 0.38 for predicting no change", "work of separation": "an error in a change of 1.04 J/m², against a bar of 0.45 and 0.54 for predicting no change"}}, "warnings": ["InGaP₂ is a small ordered cell, which stands for a crystal whose mixed atoms are usually disordered. Its gap and band edges may differ from a random one's by a few tenths of an eV.", "Nothing tests how far the two crystals would react in time, or whether this interface could be grown. Other faces, endings or oxygen contents can give very different values."], "caution": "Some of these results are doubtful; see the notes after them.", "substrate": {"formula": "InGaP2", "space_group": "P-4m2", "lattice_lengths_A": [3.985, 3.985, 5.709], "face": "(112)", "cells_in_the_ending": 1, "outer_planes_before_relaxing": "InGaP₂, InGaP₂ at 2.1 Å", "on_the_relaxed_bare_face": "each element's outermost atom lies at a depth of 0.0 Å for P, 0.7 Å for In and 0.8 Å for Ga", "hse06_gap_eV": 1.78, "r2scan_rvv10_gap_without_spin_orbit_coupling_eV": 1.39, "spin_orbit_coupling_included": true, "bare_ionisation_energy_eV": 5.57, "bare_electron_affinity_eV": 3.79}, "film": {"formula": "AuZn", "space_group": "Pm-3m", "lattice_lengths_A": [3.14, 3.14, 3.14], "face": "(110)", "cells_in_the_ending": 1, "outer_planes_before_relaxing": "AuZn, AuZn at 2.2 Å", "on_the_relaxed_bare_face": "each element's outermost atom lies at a depth of 0.0 Å for Zn and 0.1 Å for Au", "note": "The lattice lengths are the unstrained crystal's, and the bare levels the strained film's.", "bare_work_function_eV": 4.71}, "fit": "3 cells of AuZn(110) on 1 of InGaP₂(112), with [1-11] along [1-10], in 45.2 Å² and 80 atoms; the film is strained by +4.3% and +3.6% in the plane and −3.8% along its normal", "values": {"electron_barrier_eV": 0.92, "hole_barrier_eV": 0.86, "work_of_separation_J_per_m2": 1.49, "shortest_distance_across_A": 2.36, "interface_dipole_eV": 0.0}, "standard_errors": {}, "definitions": {"electron_barrier_eV": "The substrate's conduction edge less the Fermi level.", "hole_barrier_eV": "The Fermi level less the substrate's valence edge.", "work_of_separation_J_per_m2": "The energy to part the interface into two relaxed slabs, with the film still strained.", "shortest_distance_across_A": "The shortest distance between an atom of the substrate and one of the film.", "interface_dipole_eV": "How far joining raises the film's levels against the substrate's, from where a common vacuum level puts them."}, "search": ["the learned potential PET-MAD, with D3's dispersion, relaxed 32 placings, and has a work of separation of 1.48 J/m² for this one", "InGaP₂ ends, before relaxing and in one cell of its face, in InGaP₂, InGaP₂ at 2.1 Å", "AuZn ends, before relaxing and in one cell of its face, in AuZn, AuZn at 2.2 Å", "InGaP₂'s indices are on its ordered cell's axes, and its (112) is the (110) face of its parent zincblende"], "other_endings": [], "bonding": "shortest distance across 2.36 Å (Zn–P, the film's atom first); contacts within 1.17 times their covalent radii and 0.7 Å of both atoms' shortest: Zn–P 2.2 per nm² at 2.36 Å, Au–P 2.2 per nm² at 2.43 Å, Au–Ga 2.2 per nm² at 2.54 Å, Au–In 2.2 per nm² at 2.68 Å, Zn–In 2.2 per nm² at 2.91 Å", "structure": {"cell_A": [[5.635, 0.0, 0.0], [0.0, 8.022, 0.0], [0.0, 0.0, 48.0]], "symbols": "P In Ga P P In Ga P P In Ga P P In Ga P P In Ga P P In Ga P P In Ga P P In Ga P P In Ga P P In Ga P P In Ga P Au Zn Au Zn Au Zn Au Zn Au Zn Au Zn Au Zn Au Zn Au Zn Au Zn Au Zn Au Zn Au Zn Au Zn Au Zn Au Zn Au Zn Au Zn", "substrate_atoms": 44, "positions_from_the_learned_potential_A": [[4.18, 1.66, 7.42], [5.26, 3.82, 8.09], [5.23, 7.75, 8.15], [3.95, 5.89, 7.58], [1.4, 7.71, 9.64], [2.82, 1.78, 9.6], [2.81, 5.79, 9.68], [1.41, 3.87, 9.82], [4.22, 5.73, 11.62], [5.62, 7.84, 11.75], [5.62, 3.8, 11.74], [4.18, 1.89, 11.77], [1.41, 3.74, 13.64], [2.82, 5.83, 13.72], [2.82, 1.82, 13.72], [1.41, 7.92, 13.81], [4.23, 1.76, 15.64], [-0.0, 3.85, 15.73], [-0.0, 7.86, 15.73], [4.23, 5.95, 15.81], [1.41, 7.8, 17.65], [2.82, 1.87, 17.73], [2.82, 5.89, 17.73], [1.41, 3.97, 17.82], [4.23, 5.83, 19.65], [-0.0, 7.92, 19.74], [-0.0, 3.91, 19.74], [4.23, 1.99, 19.82], [1.41, 3.85, 21.66], [2.82, 5.94, 21.74], [2.82, 1.93, 21.74], [1.41, 0.01, 21.83], [4.21, 1.86, 23.67], [0.0, 3.94, 23.74], [5.61, 7.97, 23.72], [4.24, 6.04, 23.84], [1.39, 7.89, 25.63], [2.84, 1.94, 25.8], [2.79, 5.99, 25.71], [1.45, 4.06, 25.81], [4.04, 5.92, 27.71], [0.1, 7.91, 27.76], [5.61, 4.12, 27.62], [4.36, 2.09, 27.84], [0.03, 0.51, 40.51], [4.73, 3.18, 40.58], [3.79, 1.85, 38.41], [0.97, 1.85, 38.44], [0.03, 0.51, 36.31], [4.73, 3.18, 36.31], [3.65, 2.08, 34.21], [0.8, 1.95, 34.26], [5.24, 0.98, 32.11], [4.49, 3.66, 31.87], [3.2, 2.11, 29.99], [0.53, 2.17, 29.92], [1.91, 3.18, 40.51], [0.97, 5.86, 40.58], [0.03, 4.52, 38.41], [2.84, 4.52, 38.44], [1.91, 3.18, 36.31], [0.97, 5.86, 36.31], [5.54, 4.62, 34.16], [2.73, 4.68, 34.23], [1.73, 3.28, 32.21], [0.13, 6.27, 32.07], [0.66, 4.75, 29.98], [3.23, 4.8, 29.64], [3.79, 5.85, 40.51], [2.85, 0.51, 40.58], [1.91, 7.2, 38.41], [4.72, 7.2, 38.44], [3.79, 5.86, 36.31], [2.85, 0.51, 36.31], [1.54, 7.26, 34.17], [4.32, 7.36, 34.15], [2.99, 5.99, 31.97], [2.52, 0.72, 32.21], [1.37, 7.65, 30.1], [4.1, 7.5, 30.14]], "relaxed_positions_A": [[4.18, 1.66, 7.42], [5.26, 3.82, 8.09], [5.23, 7.75, 8.15], [3.95, 5.89, 7.58], [1.4, 7.71, 9.64], [2.82, 1.78, 9.6], [2.81, 5.79, 9.68], [1.41, 3.87, 9.82], [4.22, 5.73, 11.62], [5.62, 7.84, 11.75], [5.62, 3.8, 11.74], [4.18, 1.89, 11.77], [1.41, 3.74, 13.64], [2.82, 5.83, 13.72], [2.82, 1.82, 13.72], [1.41, 7.92, 13.81], [4.23, 1.76, 15.64], [0.0, 3.85, 15.73], [0.0, 7.86, 15.73], [4.23, 5.95, 15.81], [1.41, 7.8, 17.65], [2.82, 1.87, 17.73], [2.82, 5.89, 17.73], [1.41, 3.97, 17.82], [4.23, 5.83, 19.65], [0.0, 7.92, 19.74], [0.0, 3.91, 19.74], [4.23, 1.99, 19.82], [1.41, 3.85, 21.66], [2.82, 5.94, 21.74], [2.82, 1.93, 21.74], [1.41, 0.01, 21.83], [4.2, 1.86, 23.68], [-0.0, 3.93, 23.75], [5.62, 7.98, 23.73], [4.24, 6.04, 23.83], [1.39, 7.88, 25.64], [2.83, 1.94, 25.81], [2.8, 5.99, 25.72], [1.45, 4.05, 25.82], [4.06, 5.9, 27.71], [0.1, 7.92, 27.79], [5.66, 4.13, 27.68], [4.35, 2.12, 27.84], [-0.32, 0.79, 40.59], [4.37, 3.47, 40.66], [3.44, 2.13, 38.49], [0.61, 2.13, 38.52], [-0.33, 0.79, 36.4], [4.37, 3.47, 36.4], [3.71, 2.12, 34.28], [0.91, 1.9, 34.36], [5.31, 1.04, 32.19], [4.48, 3.69, 31.84], [3.25, 2.07, 30.01], [0.58, 2.18, 29.91], [1.55, 3.46, 40.59], [0.62, 6.14, 40.66], [-0.32, 4.81, 38.49], [2.49, 4.81, 38.52], [1.55, 3.47, 36.4], [0.61, 6.14, 36.4], [5.6, 4.56, 34.16], [2.8, 4.72, 34.27], [1.81, 3.21, 32.26], [0.06, 6.26, 32.1], [0.68, 4.75, 30.05], [3.22, 4.78, 29.62], [3.43, 6.14, 40.59], [2.49, 0.79, 40.66], [1.56, 7.48, 38.49], [4.37, 7.48, 38.52], [3.43, 6.14, 36.4], [2.49, 0.79, 36.4], [1.45, 7.22, 34.18], [4.28, 7.34, 34.18], [2.92, 5.98, 31.94], [2.63, 0.67, 32.27], [1.34, 7.67, 30.16], [4.12, 7.51, 30.17]], "largest_force_eV_per_A": 0.021}, "notes_on_the_results": {"known_limit": "Against measurements of liquid metals on crystals with a gap, this method's works of separation did worse than predicting no change. They are those of ideal, clean faces, and can be many times the measured ones, above all on diamond, SiC and nitrides. "}, "run_times": ["structure search with the learned potential PET-MAD and D3 (80 atoms): 130 s on 16 vCPUs (Intel Xeon).", "r²SCAN+rVV10 potentials and edges of a bulk crystal in our DFT code (4 atoms): 5 s on 16 vCPUs (AMD EPYC).", "HSE06 band edges of a bulk crystal in our DFT code (4 atoms): 8 s on 16 vCPUs (AMD EPYC).", "r²SCAN+rVV10 relaxation of a slab in our DFT code, 3 runs (36 to 80 atoms): 29 to 243 s each on 16 vCPUs (AMD EPYC).", "r²SCAN+rVV10 single point of a slab in our DFT code, 3 runs (36 to 80 atoms): 41 to 166 s each on 16 vCPUs (AMD EPYC)."]}